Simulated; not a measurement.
{"property": "ideal tensile strength", "host": "SiC", "host_structure": "6H", "load": "tension along [0 0 0 1]", "series": ["Ideal strengths of 6H-SiC", "The ideal strength of 6H crystals in tension along [0 0 0 1]"], "definition": "The crystal is stretched along [0 0 0 1], which is z, with its atoms and the other five stresses relaxed. The x axis is along [2 -1 -1 0]. The ideal strength is the first peak of the true stress against the engineering strain, along a path that keeps the cell's periodicity and the symmetry that the load leaves. It is an upper bound for a crystal with no defects, and real ones usually fail far below it.", "method": "r²SCAN, PBEsol and RPBE each relaxed the crystal and followed its own path, in VASP 6.6.1 (a patched build), in a cell of 12 atoms with 1,024 k-points and Gaussian smearing of 0.1 eV. All values are from plane waves to 600 eV and the PAW datasets Si and C_GW_new. Stresses were corrected for the basis's Pulay stress. An optimiser of ours relaxed whatever the load's symmetry leaves free, until what was left should change the stress by about 1% or 0.02 GPa, though a point, even the peak, can be some 6% high where the crystal is about to give way. The highest point was then nudged, within that symmetry, and relaxed again more tightly. A fall of under 2% or 0.03 GPa isn't counted as a peak. The peak is the highest calculated point, so its strain can be off by half a step, and its stress can be about 2% low. HSE06 is a single point at r²SCAN's peak, on 25 k-points. Its stress is the slope of its energy along that path, with r²SCAN's change to the finer mesh added, so it only estimates its own peak. The runs had no spin. r²SCAN's path was tested near its highest stress, and further back if it was unstable there. The test took the phonons by finite displacements (Phonopy), at the 3 wavevectors of a supercell of 36 atoms with 72 k-points, and long waves in every direction from the elastic constants under that stress. It misses instabilities at other wavevectors, and any that has healed by that strain. Wavevectors are in the conventional cell's reciprocal vectors. Gaps are those on the k-mesh. There is no spin–orbit coupling, zero-point motion or temperature.", "known_errors": "On the cases calculated so far, the main method missed its check against published measurements, most of them taken from abstracts or at second hand: the limit in tension should be at least the strength of the best whiskers, nanowires and sheets, and was 2.4 times that at the median of 31 axes. But it was over 10% below in 5, mostly fcc metals along [1 1 0], whose measurements are themselves doubtful. Over all, the order was right in 84% of the pairs whose measurements differ by over 30%. In a sample of cases, a finer k-mesh with less smearing moved most peaks by under 1%, but several metals' by up to 7%. Where a curve pauses, the mesh can also decide whether that pause counts as the first peak, and so change the value severalfold. Single points in a second code, our DFT code, on the same structures gave most peak stresses within 2%, and all over 1 GPa within 6%. Where PBEsol's peak was estimated in the same way as HSE06's, as a test, it missed that functional's own by 1% at the median, but by over 10% in a few cases.", "peak_stress_GPa": {"r2SCAN": 48.4, "PBEsol": 48.2, "RPBE": 43.1, "HSE06": 51.2}, "agreement": "The methods span 8.1 GPa, or 17% of their mean size.", "strain_at_the_peak_percent": {"r2SCAN": 15.0, "PBEsol": 15.0, "RPBE": 15.0}, "how_the_path_ends": {"r2SCAN, PBEsol and RPBE": "The stress passes through a smooth peak."}, "earlier_instability": "In r²SCAN no tested phonon or long wave is clearly unstable at a strain of 12.5%, where the stress is 97% of its highest.", "peak_stress_over_modulus_under_this_load_r2SCAN": 0.085, "unstrained_crystal": {"space_group": "P6_3mc (186)", "conventional_cell_to_which_the_indices_refer": {"r2SCAN": {"a_ang": 3.077, "c_ang": 15.102, "gamma": 120.0}, "PBEsol": {"a_ang": 3.081, "c_ang": 15.115, "gamma": 120.0}, "RPBE": {"a_ang": 3.108, "c_ang": 15.252, "gamma": 120.0}}, "modulus_under_this_load_from_the_elastic_constants_r2SCAN_GPa": 570, "the_same_from_a_parabola_through_the_path's_first_three_points_r2SCAN_GPa": 571, "structure_r2SCAN": {"cell_ang": [[3.077, 0.0, 0.0], [-1.539, 2.665, 0.0], [0.0, 0.0, 15.102]], "atoms_ang": ["Si 0.000 0.000 -0.001", "Si 0.000 0.000 7.550", "Si 0.000 1.777 2.518", "Si 1.539 0.888 10.068", "Si 1.539 0.888 5.032", "Si 0.000 1.777 12.583", "C 0.000 0.000 1.893", "C 0.000 0.000 9.443", "C 0.000 1.777 4.405", "C 1.539 0.888 11.956", "C 1.539 0.888 6.919", "C 0.000 1.777 14.470"]}}, "path_r2SCAN": {"columns": ["strain_percent", "stress_GPa", "energy_meV_per_atom", "volume_change_percent", "strain_along_x_percent", "strain_along_y_percent", "the_Si–C_bond_that_stretches_most_ang", "gap_eV"], "rows": ["0.0 | -0.01 | 0.0 | 0.0 | 0.0 | 0.0 | 1.893 | 2.4", "1.0 | 5.58 | 1.8 | 0.8 | -0.1 | -0.1 | 1.908 | 2.35", "2.5 | 13.5 | 11.0 | 2.1 | -0.2 | -0.2 | 1.931 | 2.28", "5.0 | 25.2 | 42.2 | 4.4 | -0.3 | -0.3 | 1.976 | 2.17", "7.5 | 35.0 | 90.6 | 6.7 | -0.4 | -0.4 | 2.025 | 2.05", "10.0 | 42.3 | 152.6 | 9.1 | -0.4 | -0.4 | 2.083 | 1.98", "12.5 | 47.1 | 224.2 | 11.5 | -0.4 | -0.4 | 2.15 | 1.95", "15.0 | 48.4 | 300.6 | 14.1 | -0.4 | -0.4 | 2.234 | 2.01", "15.7 | 48.0 | 321.0 | 14.8 | -0.4 | -0.4 | 2.259 | 2.05", "16.2 | 47.7 | 339.0 | 15.3 | -0.4 | -0.4 | 2.279 | 2.06", "16.9 | 46.8 | 358.1 | 16.0 | -0.4 | -0.4 | 2.309 | 2.12", "17.5 | 45.8 | 376.5 | 16.7 | -0.3 | -0.3 | 2.335 | 2.16"]}, "tests_of_stability_r2SCAN": {"columns": ["strain_percent", "lowest_phonon", "stiffness_of_the_softest_long_wave_GPa"], "rows": ["12.5 | 4.02 THz at Γ | 110.9"]}, "path_PBEsol_strain_percent_and_stress_GPa": "0.0 -0.01; 1.0 5.24; 2.5 12.7; 5.0 24.0; 7.5 33.6; 10.0 41.0; 12.5 46.1; 15.0 48.2; 17.5 47.3; 20.0 42.7", "path_RPBE_strain_percent_and_stress_GPa": "0.0 0.0; 1.0 5.02; 2.5 12.1; 5.0 22.7; 7.5 31.4; 10.0 37.9; 12.5 42.0; 15.0 43.1; 16.2 42.5; 17.5 40.8", "at_the_highest_stress_r2SCAN": {"space_group": "P6_3mc (186)", "stresses_xx_yy_zz_yz_xz_xy_GPa_tension_positive": [0.02, 0.02, 48.4, 0.0, 0.0, 0.0], "bonds_in_the_cell_with_their_lengths_unstrained_and_here_ang": ["2 Si–C: 1.89 to 2.23", "4 Si–C: 1.89 to 2.22", "12 Si–C: 1.88 to 1.89", "6 Si–C: 1.89 to 1.89"], "structure": {"cell_ang": [[3.065, 0.0, 0.0], [-1.533, 2.654, 0.0], [0.0, 0.0, 17.367]], "atoms_ang": ["Si 0.000 0.000 -0.030", "Si 0.000 0.000 8.653", "Si 0.000 1.770 2.869", "Si 1.533 0.885 11.553", "Si 1.533 0.885 5.760", "Si 0.000 1.770 14.444", "C 0.000 0.000 2.204", "C 0.000 0.000 10.887", "C 0.000 1.770 5.092", "C 1.533 0.885 13.776", "C 1.533 0.885 7.984", "C 0.000 1.770 16.668"]}}, "gaps_there_on_HSE06's_mesh_eV": {"HSE06": 2.89, "r2SCAN": 2.3}, "run_times": ["r²SCAN relaxation of the crystal, in VASP (12 atoms): 296 s on 32 vCPUs (Intel Xeon).", "r²SCAN relaxations along the path, in VASP (12 atoms): 1,132 s on 32 vCPUs (Intel Xeon).", "HSE06 single point at the peak, in VASP (12 atoms): 112 s on 32 vCPUs (AMD EPYC).", "r²SCAN single point at the peak, in VASP (12 atoms): 15 s on 32 vCPUs (Intel Xeon).", "r²SCAN phonons and stiffness of the unstrained crystal, in VASP (36 atoms): 3,722 s on 32 vCPUs (AMD EPYC).", "r²SCAN phonons and stiffness of the strained crystal, in VASP (36 atoms): 4,682 s on 32 vCPUs (AMD EPYC).", "PBEsol relaxation of the crystal, in VASP (12 atoms): 91 s on 32 vCPUs (AMD EPYC).", "PBEsol relaxations along the path, in VASP (12 atoms): 465 s on 32 vCPUs (AMD EPYC).", "RPBE relaxation of the crystal, in VASP (12 atoms): 115 s on 32 vCPUs (Intel Xeon).", "RPBE relaxations along the path, in VASP (12 atoms): 628 s on 32 vCPUs (AMD EPYC)."]}